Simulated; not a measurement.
{"formula": "Mo8Mn", "space_group": "I4/mmm", "property": "plasma frequency and Fermi velocity", "method": {"name": "r²SCAN", "program": "The DFT code and BoltzTraP2 26.3.1", "known_error": "In our tests on 28 metals, its plasma frequencies missed the measured ones by 13% in the median and were mostly too high, most of all in the magnets Fe and FeSn, at 1.7 and 2.6 times the measured."}, "notes": ["BoltzTraP2 interpolated the bands from 3454 irreducible k-points. The sums over the Fermi surface are at 300 K, without spin–orbit coupling. The plasma frequency is Drude's, unscreened. All electrons are taken to have one mean free path λ, which isn't calculated. Correlations that make electrons heavier are left out.", "These are the figures of the magnetic order that is given, and can change much with that order.", "The remaining notes are on the crystal's structure and ground state.", "r²SCAN can give a metal moments that are too large, or that the real one lacks, and can choose the wrong order."], "structure": {"cell": {"a": 9.4, "c": 3.142}, "sites": [["Mo", "8h", 0.3324, 0.3324, 0], ["Mo", "8i", 0.3304, 0, 0], ["Mn", "2a", 0, 0, 0]], "relaxed_in": "r²SCAN", "starting_structure": "a guess, made by putting other elements into a known structure and scaling its cell"}, "values": {"plasma_frequency_eV": 3.76, "rms_fermi_velocity_1e5_m_per_s": 3.59, "resistivity_times_mean_free_path_1e-16_ohm_m2": 14.7, "lowest_plasma_frequency_eV": 3.5, "highest_plasma_frequency_eV": 4.22, "resistivity_times_mean_free_path_along_best_axis_1e-16_ohm_m2": 11.7, "resistivity_times_mean_free_path_along_worst_axis_1e-16_ohm_m2": 16.9}, "ground_state": {"method": "r²SCAN", "program": "dft", "energy_above_hull_meV_per_atom": 47, "magnetic_order": "antiferromagnetic"}, "notes_on_the_results": {"notes": ["The plasma frequency is 3.50 eV in the ab plane and 4.22 along c, with a root mean square of 3.76. On their own k-mesh, these sums have 0.65 states per eV and atom at the Fermi level.", "The resistivity times λ is 16.9 × 10⁻¹⁶ Ω m² in the ab plane and 11.7 along c, with a harmonic mean of 14.7."]}, "run_times": {"this_property": ["r²SCAN single point with band energies, 24 runs (18 atoms, 324 k-points, spin-polarised): from 26 s (bands at 42 k-points) to 1.8 min (bands at 345 k-points) on 16 vCPUs (AMD EPYC), summing to 32 min.", "BoltzTraP2, band interpolation and Boltzmann transport, 5 runs (18 atoms): from 5 s (26 bands, 42 irreducible k-points) to 20 s (28 bands, 1,316 irreducible k-points) on 4 vCPUs (AMD EPYC), summing to 45 s.", "BoltzTraP2, band interpolation and Boltzmann transport (18 atoms, 28 bands, 3,454 irreducible k-points): 78 s on 32 vCPUs (AMD EPYC).", "Together these used 9.3 vCPU-hours."]}}